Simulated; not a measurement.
{"material": "Cm InGa₃N₄(010) [wurtzite (11-20)] on I-42m Cu₂CdSnS₄(001)", "family": "junctions of semiconductors and insulators", "design": {"substrate": "Cu2CdSnS4", "film": "InGa3N4", "fit": 1}, "method": "One abrupt interface between two stoichiometric slabs in vacuum, at 0 K, with the film strained to the substrate. Indices are on the axes of each space group's standard setting. Each crystal was relaxed beforehand in r²SCAN+rVV10 in VASP. The learned potential PET-MAD ranked its faces and endings, and with D3 chose the arrangement, and but for magnetic metals and some other magnets set the film's thinning and inner displacements and each slab's far face, which DFT holds as they are. r²SCAN+rVV10 in our DFT code (PAW, 480 eV, dipole correction) relaxed up to 6 Å on each side of the interface, and the same atoms of each slab alone, for up to three pairs of endings. The values are those of the pair with the highest work of separation less the cost of its two cuts, which is the potential's less what the bare slabs gain in DFT. Band edges are those of the unstrained bulk crystals in HSE06, plus any spin–orbit shift from r²SCAN in VASP, lined up by the atoms' potentials in each slab's middle, and followed to the interface along any field there.", "check_against_measurements": {"summary": "The valence offsets were compared with published measurements on 103 pairs, whatever face was measured, and the conduction offsets on 40, many of them derived from measured gaps. They were 0.91 and 0.93 eV off (root mean square). Half of the valence offsets were within 0.38 eV, but 19 missed by over 1 eV, and the worst by 3.9 eV. Sorted afterwards, those with a face that is said to be made neutral by a partly filled plane, or with a warning of a field, did no better than predicting no change, and those with a gap of over 6 eV were about 1.2 eV off. The work and the dipole are unchecked. About a fifth of the library was added after this comparison: most of its magnets, ordered alloys and semimetals, every crystal of over 24 atoms, and those with Pr, Nd or a noble gas.", "properties": {"valence offset": {"bar": "missed, with a mean error in a change of 0.92 eV, against a bar of 0.35 and 1.76 for predicting no change", "least_change_taken_as_resolved": "0.95 eV"}, "conduction offset": {"bar": "missed, with a mean error in a change of 0.70 eV, against a bar of 0.35 and 1.42 for predicting no change", "least_change_taken_as_resolved": "0.95 eV"}}}, "warnings": ["InGa₃N₄ is a small ordered cell, which stands for a crystal whose mixed atoms are usually disordered. Its gap and band edges may differ from a random one's by a few tenths of an eV.", "Nothing tests how far the two crystals would react in time, or whether this interface could be grown. Other faces, endings or oxygen contents can give very different values."], "caution": "Some of these results are doubtful; see the notes after them.", "substrate": {"formula": "Cu2CdSnS4", "space_group": "I-42m", "lattice_lengths_A": [5.559, 5.559, 10.857], "face": "(001)", "cells_in_the_ending": 1, "outer_planes_before_relaxing": "Cu, S₂ at 1.2 Å, CdSn at 2.7 Å (the cut goes through a plane of Cu₂, and leaves it partly filled, with Cu)", "on_the_relaxed_bare_face": "each element's outermost atom lies at a depth of 0.0 Å for Cu, 0.1 Å for S, 1.6 Å for Cd and 1.6 Å for Sn", "hse06_gap_eV": 1.07, "r2scan_rvv10_gap_without_spin_orbit_coupling_eV": 0.29, "spin_orbit_coupling_included": true, "bare_ionisation_energy_eV": 5.59, "bare_electron_affinity_eV": 4.52}, "film": {"formula": "InGa3N4", "space_group": "Cm", "lattice_lengths_A": [12.058, 3.263, 5.677], "face": "(010)", "cells_in_the_ending": 1, "outer_planes_before_relaxing": "InGa₃N₄, InGa₃N₄ at 1.6 Å", "on_the_relaxed_bare_face": "each element's outermost atom lies at a depth of 0.0 Å for N, 0.1 Å for In and 0.4 Å for Ga", "note": "The lattice lengths are the unstrained crystal's, and the bare levels the strained film's.", "hse06_gap_eV": 2.19, "r2scan_rvv10_gap_without_spin_orbit_coupling_eV": 1.36, "spin_orbit_coupling_included": true, "bare_ionisation_energy_eV": 6.23, "bare_electron_affinity_eV": 4.04}, "fit": "1 cell of InGa₃N₄(010) on 2 of Cu₂CdSnS₄(001), with [001] along [100], in 61.8 Å² and 192 atoms; the film is strained by +4.2% and −2.1% in the plane and −0.2% along its normal", "values": {"valence_offset_eV": -0.26, "conduction_offset_eV": 0.86, "work_of_separation_J_per_m2": 1.13, "shortest_distance_across_A": 1.92, "interface_dipole_eV": 0.38, "alignment": "straddling (type I), with the lower conduction edge in Cu₂CdSnS₄ and the higher valence edge in Cu₂CdSnS₄"}, "standard_errors": {}, "definitions": {"valence_offset_eV": "The film's valence edge less the substrate's.", "conduction_offset_eV": "The film's conduction edge less the substrate's.", "work_of_separation_J_per_m2": "The energy to part the interface into two relaxed slabs, with the film still strained.", "shortest_distance_across_A": "The shortest distance between an atom of the substrate and one of the film.", "interface_dipole_eV": "How far joining raises the film's levels against the substrate's, from where a common vacuum level puts them."}, "search": ["the learned potential PET-MAD, with D3's dispersion, relaxed 32 placings, and has a work of separation of 1.09 J/m² for this one", "Cu₂CdSnS₄ ends, before relaxing and in one cell of its face, in Cu, S₂ at 1.2 Å, CdSn at 2.7 Å (the cut goes through a plane of Cu₂, and leaves it partly filled, with Cu)", "InGa₃N₄ ends, before relaxing and in one cell of its face, in InGa₃N₄, InGa₃N₄ at 1.6 Å", "InGa₃N₄'s indices are on its ordered cell's axes, and its (010) is the (11-20) face of its parent wurtzite"], "other_endings": [], "bonding": "shortest distance across 1.92 Å (N–Cu, the film's atom first); contacts within 1.17 times their covalent radii and 0.7 Å of both atoms' shortest: N–Cu 3.2 per nm² at 1.92–1.93 Å, Ga–S 4.9 per nm² at 2.49–2.58 Å, In–S 1.6 per nm² at 2.55 Å", "structure": {"cell_A": [[5.559, 0.0, 0.0], [0.0, 11.118, 0.0], [0.0, 0.0, 61.44]], "symbols": "Cu S S Cd Sn S S Cu Cu S S Cd Sn S S Cu Cu S S Cd Sn S S Cu Cu S S Cd Sn S S Cu Cu S S Cd Sn S S Cu Cu S S Cd Sn S S Cu Cu S S Cd Sn S S Cu Cu S S Cd Sn S S Cu Cu S S Cd Sn S S Cu Cu S S Cd Sn S S Cu In Ga Ga Ga N N N N In Ga Ga Ga N N N N In Ga Ga Ga N N N N In Ga Ga Ga N N N N In Ga Ga Ga N N N N In Ga Ga Ga N N N N In Ga Ga Ga N N N N In Ga Ga Ga N N N N In Ga Ga Ga N N N N In Ga Ga Ga N N N N In Ga Ga Ga N N N N In Ga Ga Ga N N N N In Ga Ga Ga N N N N In Ga Ga Ga N N N N", "substrate_atoms": 80, "positions_from_the_learned_potential_A": [[0.0, 2.79, 6.65], [4.01, 1.35, 6.73], [1.57, 4.21, 6.73], [0.0, 5.56, 8.24], [2.78, 2.78, 8.26], [1.44, 1.43, 9.79], [4.13, 4.12, 9.79], [2.78, 5.55, 10.96], [0.0, 2.77, 10.97], [1.34, 4.22, 12.16], [4.22, 1.34, 12.16], [2.78, 2.78, 13.68], [5.56, 5.56, 13.68], [4.22, 4.22, 15.2], [1.34, 1.34, 15.2], [5.56, 2.78, 16.4], [2.78, 5.56, 16.4], [4.12, 1.44, 17.59], [1.44, 4.12, 17.59], [5.56, 5.56, 19.11], [2.78, 2.78, 19.11], [1.44, 1.44, 20.63], [4.12, 4.12, 20.63], [2.78, 5.56, 21.83], [5.56, 2.78, 21.83], [1.34, 4.22, 23.02], [4.22, 1.34, 23.02], [2.78, 2.78, 24.54], [5.56, 5.56, 24.54], [4.22, 4.22, 26.06], [1.34, 1.34, 26.06], [0.0, 2.79, 27.28], [2.76, 5.53, 27.23], [4.04, 1.53, 28.46], [1.47, 4.1, 28.45], [5.5, 0.03, 29.77], [2.75, 2.85, 30.12], [1.58, 1.13, 31.42], [4.55, 3.89, 31.4], [5.21, 1.84, 32.22], [0.0, 8.34, 6.65], [4.01, 6.9, 6.73], [1.57, 9.77, 6.73], [0.0, 11.12, 8.24], [2.78, 8.34, 8.26], [1.44, 6.99, 9.79], [4.13, 9.68, 9.79], [2.78, 11.11, 10.96], [0.0, 8.33, 10.97], [1.34, 9.78, 12.16], [4.22, 6.9, 12.16], [2.78, 8.34, 13.68], [5.56, 11.12, 13.68], [4.22, 9.78, 15.2], [1.34, 6.9, 15.2], [5.56, 8.34, 16.4], [2.78, 11.12, 16.4], [4.12, 7.0, 17.59], [1.44, 9.68, 17.59], [5.56, 11.12, 19.11], [2.78, 8.34, 19.11], [1.44, 7.0, 20.63], [4.12, 9.68, 20.63], [2.78, 11.12, 21.83], [5.56, 8.34, 21.83], [1.34, 9.78, 23.02], [4.22, 6.9, 23.02], [2.78, 8.34, 24.54], [5.56, 11.12, 24.54], [4.22, 9.78, 26.06], [1.34, 6.9, 26.06], [5.56, 8.34, 27.26], [2.8, 0.03, 27.24], [4.04, 7.03, 28.4], [1.48, 9.68, 28.4], [5.49, 5.58, 29.79], [2.7, 8.32, 30.0], [1.58, 6.69, 31.43], [4.59, 9.26, 31.21], [5.16, 7.21, 32.26], [1.03, 4.83, 54.64], [5.06, 7.64, 54.35], [0.9, 10.36, 54.39], [5.03, 2.07, 54.32], [1.18, 6.87, 54.59], [4.89, 9.44, 54.79], [1.06, 1.1, 54.46], [4.76, 3.87, 54.64], [3.88, 10.29, 53.14], [2.06, 1.9, 53.0], [3.91, 4.65, 53.08], [2.09, 7.51, 53.03], [3.9, 1.33, 52.96], [2.15, 3.87, 53.11], [3.93, 6.76, 53.02], [1.93, 9.51, 53.01], [1.17, 4.74, 51.42], [4.85, 7.47, 51.35], [1.1, 10.24, 51.37], [4.84, 1.99, 51.34], [1.17, 6.91, 51.38], [4.9, 9.44, 51.44], [1.12, 1.2, 51.36], [4.73, 3.99, 51.4], [3.93, 10.31, 49.77], [2.05, 1.9, 49.76], [3.89, 4.69, 49.76], [2.05, 7.55, 49.76], [3.93, 1.36, 49.76], [2.15, 3.87, 49.76], [3.9, 6.75, 49.76], [1.95, 9.55, 49.76], [1.15, 4.75, 48.14], [4.83, 7.46, 48.14], [1.11, 10.25, 48.14], [4.83, 1.99, 48.14], [1.15, 6.92, 48.14], [4.93, 9.43, 48.14], [1.12, 1.2, 48.14], [4.73, 3.99, 48.14], [3.93, 10.31, 46.51], [2.05, 1.9, 46.51], [3.89, 4.69, 46.51], [2.05, 7.55, 46.51], [3.93, 1.36, 46.51], [2.15, 3.87, 46.51], [3.9, 6.75, 46.51], [1.95, 9.55, 46.51], [1.15, 4.75, 44.88], [4.83, 7.46, 44.88], [1.11, 10.25, 44.88], [4.83, 1.99, 44.88], [1.15, 6.92, 44.88], [4.93, 9.43, 44.88], [1.12, 1.2, 44.88], [4.73, 3.99, 44.88], [3.93, 10.31, 43.25], [2.05, 1.9, 43.25], [3.89, 4.69, 43.25], [2.05, 7.55, 43.25], [3.93, 1.36, 43.25], [2.15, 3.87, 43.25], [3.9, 6.75, 43.25], [1.95, 9.55, 43.25], [1.15, 4.75, 41.62], [4.83, 7.46, 41.62], [1.11, 10.25, 41.62], [4.83, 1.99, 41.62], [1.15, 6.92, 41.62], [4.93, 9.43, 41.62], [1.12, 1.2, 41.62], [4.73, 3.99, 41.62], [3.93, 10.31, 40.0], [2.05, 1.9, 40.0], [3.89, 4.69, 40.0], [2.05, 7.55, 40.0], [3.93, 1.36, 40.0], [2.15, 3.87, 40.0], [3.9, 6.75, 40.0], [1.95, 9.55, 40.0], [1.15, 4.75, 38.37], [4.83, 7.46, 38.37], [1.11, 10.25, 38.37], [4.83, 1.99, 38.37], [1.15, 6.92, 38.37], [4.93, 9.43, 38.37], [1.12, 1.2, 38.37], [4.73, 3.99, 38.37], [3.94, 10.29, 36.7], [2.07, 1.91, 36.78], [3.88, 4.68, 36.74], [2.07, 7.55, 36.78], [3.94, 1.34, 36.77], [2.12, 3.88, 36.7], [3.91, 6.76, 36.77], [1.95, 9.54, 36.76], [1.11, 4.73, 35.0], [4.87, 7.47, 35.18], [1.14, 10.2, 35.08], [4.89, 1.97, 35.17], [1.16, 6.88, 35.17], [4.92, 9.44, 35.03], [1.16, 1.19, 35.14], [4.7, 3.96, 35.1], [3.84, 10.33, 33.4], [2.22, 2.04, 33.72], [3.73, 4.74, 33.58], [2.21, 7.62, 33.72], [3.98, 1.31, 33.59], [2.07, 3.88, 33.35], [3.92, 6.68, 33.64], [1.97, 9.46, 33.54]], "relaxed_positions_A": [[0.0, 2.79, 6.65], [4.01, 1.35, 6.73], [1.57, 4.21, 6.73], [0.0, 5.56, 8.24], [2.78, 2.78, 8.26], [1.44, 1.43, 9.79], [4.13, 4.12, 9.79], [2.78, 5.55, 10.96], [0.0, 2.77, 10.97], [1.34, 4.22, 12.16], [4.22, 1.34, 12.16], [2.78, 2.78, 13.68], [5.56, 5.56, 13.68], [4.22, 4.22, 15.2], [1.34, 1.34, 15.2], [5.56, 2.78, 16.4], [2.78, 5.56, 16.4], [4.12, 1.44, 17.59], [1.44, 4.12, 17.59], [5.56, 5.56, 19.11], [2.78, 2.78, 19.11], [1.44, 1.44, 20.63], [4.12, 4.12, 20.63], [2.78, 5.56, 21.83], [5.56, 2.78, 21.83], [1.34, 4.22, 23.02], [4.22, 1.34, 23.02], [2.78, 2.78, 24.54], [5.56, 5.56, 24.54], [4.22, 4.22, 26.06], [1.34, 1.34, 26.06], [0.0, 2.78, 27.28], [2.76, 5.54, 27.23], [4.03, 1.54, 28.47], [1.47, 4.1, 28.45], [5.49, 0.05, 29.77], [2.73, 2.86, 30.15], [1.59, 1.1, 31.42], [4.58, 3.89, 31.4], [5.23, 1.82, 32.23], [0.0, 8.34, 6.65], [4.01, 6.9, 6.73], [1.57, 9.77, 6.73], [0.0, 11.12, 8.24], [2.78, 8.34, 8.26], [1.44, 6.99, 9.79], [4.13, 9.68, 9.79], [2.78, 11.11, 10.96], [0.0, 8.33, 10.97], [1.34, 9.78, 12.16], [4.22, 6.9, 12.16], [2.78, 8.34, 13.68], [5.56, 11.12, 13.68], [4.22, 9.78, 15.2], [1.34, 6.9, 15.2], [5.56, 8.34, 16.4], [2.78, 11.12, 16.4], [4.12, 7.0, 17.59], [1.44, 9.68, 17.59], [5.56, 11.12, 19.11], [2.78, 8.34, 19.11], [1.44, 7.0, 20.63], [4.12, 9.68, 20.63], [2.78, 11.12, 21.83], [5.56, 8.34, 21.83], [1.34, 9.78, 23.02], [4.22, 6.9, 23.02], [2.78, 8.34, 24.54], [5.56, 11.12, 24.54], [4.22, 9.78, 26.06], [1.34, 6.9, 26.06], [5.56, 8.34, 27.26], [2.81, 0.04, 27.25], [4.04, 7.04, 28.39], [1.47, 9.69, 28.39], [5.49, 5.59, 29.78], [2.69, 8.33, 30.0], [1.59, 6.67, 31.42], [4.59, 9.27, 31.2], [5.16, 7.22, 32.27], [1.03, 4.83, 54.65], [5.06, 7.64, 54.36], [0.9, 10.36, 54.4], [5.03, 2.06, 54.33], [1.18, 6.87, 54.6], [4.9, 9.43, 54.8], [1.06, 1.09, 54.47], [4.76, 3.86, 54.65], [3.88, 10.29, 53.14], [2.06, 1.89, 53.01], [3.92, 4.65, 53.08], [2.1, 7.51, 53.04], [3.9, 1.32, 52.96], [2.15, 3.87, 53.12], [3.93, 6.75, 53.03], [1.94, 9.5, 53.02], [1.17, 4.74, 51.42], [4.85, 7.47, 51.36], [1.1, 10.24, 51.38], [4.85, 1.98, 51.35], [1.17, 6.9, 51.38], [4.9, 9.44, 51.44], [1.12, 1.2, 51.36], [4.73, 3.98, 51.4], [3.94, 10.3, 49.77], [2.05, 1.89, 49.77], [3.9, 4.68, 49.77], [2.05, 7.55, 49.77], [3.93, 1.35, 49.77], [2.15, 3.86, 49.77], [3.9, 6.75, 49.77], [1.95, 9.54, 49.77], [1.16, 4.74, 48.14], [4.83, 7.45, 48.14], [1.12, 10.24, 48.14], [4.83, 1.99, 48.14], [1.15, 6.91, 48.14], [4.93, 9.42, 48.14], [1.12, 1.19, 48.14], [4.73, 3.98, 48.14], [3.94, 10.3, 46.52], [2.05, 1.89, 46.52], [3.9, 4.68, 46.52], [2.05, 7.55, 46.52], [3.93, 1.35, 46.52], [2.15, 3.86, 46.52], [3.9, 6.75, 46.52], [1.95, 9.54, 46.52], [1.16, 4.74, 44.89], [4.83, 7.45, 44.89], [1.12, 10.24, 44.89], [4.83, 1.99, 44.89], [1.15, 6.91, 44.89], [4.93, 9.42, 44.89], [1.12, 1.19, 44.89], [4.73, 3.98, 44.89], [3.94, 10.3, 43.26], [2.05, 1.89, 43.26], [3.9, 4.68, 43.26], [2.05, 7.55, 43.26], [3.93, 1.35, 43.26], [2.15, 3.86, 43.26], [3.9, 6.75, 43.26], [1.95, 9.54, 43.26], [1.16, 4.74, 41.63], [4.83, 7.45, 41.63], [1.12, 10.24, 41.63], [4.83, 1.99, 41.63], [1.15, 6.91, 41.63], [4.93, 9.42, 41.63], [1.12, 1.19, 41.63], [4.73, 3.98, 41.63], [3.94, 10.3, 40.0], [2.05, 1.89, 40.0], [3.9, 4.68, 40.0], [2.05, 7.55, 40.0], [3.93, 1.35, 40.0], [2.15, 3.86, 40.0], [3.9, 6.75, 40.0], [1.95, 9.54, 40.0], [1.16, 4.74, 38.38], [4.83, 7.45, 38.38], [1.12, 10.24, 38.38], [4.83, 1.99, 38.38], [1.15, 6.91, 38.38], [4.93, 9.42, 38.38], [1.12, 1.19, 38.38], [4.73, 3.98, 38.38], [3.94, 10.29, 36.71], [2.07, 1.91, 36.79], [3.88, 4.67, 36.75], [2.07, 7.55, 36.79], [3.95, 1.34, 36.78], [2.12, 3.87, 36.71], [3.91, 6.75, 36.78], [1.95, 9.53, 36.76], [1.11, 4.72, 35.01], [4.87, 7.46, 35.18], [1.14, 10.2, 35.08], [4.89, 1.96, 35.18], [1.17, 6.87, 35.18], [4.92, 9.43, 35.04], [1.17, 1.18, 35.15], [4.7, 3.95, 35.11], [3.85, 10.32, 33.41], [2.22, 2.03, 33.73], [3.74, 4.73, 33.59], [2.21, 7.62, 33.74], [3.99, 1.3, 33.6], [2.08, 3.87, 33.34], [3.92, 6.68, 33.64], [1.97, 9.46, 33.54]], "largest_force_eV_per_A": 0.018}, "notes_on_the_results": {"known_limit": "Our DFT code often warns that a k-mesh, which is shifted off Γ, lacks the crystal's symmetry. For 107 bulk crystals with that warning, the HSE06 gaps were within 0.1 eV of VASP's. Its effect on the slabs is untested. ", "warnings": ["Cu₂CdSnS₄'s bare levels, and so the dipole, are those of its partly filled plane, and may be far from a real surface's. So may the line-up, where the crystals hardly bond.", "The joined cell has rearranged, moving an atom of Cu in Cu₂CdSnS₄ by 1.3 Å, and another search could end elsewhere."]}, "run_times": ["structure search with the learned potential PET-MAD and D3 (192 atoms): 466 s on 16 vCPUs (AMD EPYC).", "r²SCAN+rVV10 potentials and edges of a bulk crystal in our DFT code, 2 runs (8 atoms): 5 to 13 s each on 16 vCPUs (AMD EPYC).", "HSE06 band edges of a bulk crystal in our DFT code, 2 runs (8 atoms): 9 to 10 s each on 16 vCPUs (AMD EPYC, Intel Xeon).", "r²SCAN+rVV10 relaxation of a slab in our DFT code, 3 runs (80 to 192 atoms): 139 to 773 s each on 16 vCPUs (Intel Xeon).", "r²SCAN+rVV10 single point of a slab in our DFT code, 3 runs (80 to 192 atoms): 52 to 540 s each on 16 vCPUs (Intel Xeon)."]}